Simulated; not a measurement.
{"material": "Im-3m W(111) on P2₁/m PbTi₃O₇(001)", "family": "metals on semiconductors and insulators", "design": {"substrate": "PbTi3O7", "film": "W", "fit": 1}, "method": "One abrupt interface between two stoichiometric slabs in vacuum, at 0 K, with the film strained to the substrate. Indices are on the axes of each space group's standard setting. Each crystal was relaxed beforehand in r²SCAN+rVV10 in VASP. The learned potential PET-MAD ranked its faces and endings, and with D3 chose the arrangement, and but for magnetic metals and some other magnets set the film's thinning and inner displacements and each slab's far face, which DFT holds as they are. r²SCAN+rVV10 in our DFT code (PAW, 480 eV, dipole correction) relaxed up to 6 Å on each side of the interface, and the same atoms of each slab alone, for up to three pairs of endings. The values are those of the pair with the highest work of separation less the cost of its two cuts, which is the potential's less what the bare slabs gain in DFT. Band edges are those of the unstrained bulk crystals in HSE06, plus any spin–orbit shift from r²SCAN in VASP, lined up by the atoms' potentials in each slab's middle, and followed to the interface along any field there.", "check_against_measurements": {"summary": "The barriers were compared with published measurements on 249 pairs, whatever face was measured and with a pair's two barriers related by its measured gap, and were 0.45 eV off for electrons and 0.53 for holes (root mean square), with the largest misses on wide gaps. Their differences between two substrates under one metal beat predicting none, though for electrons only narrowly without the gaps of over 5 eV, but those between two metals on one substrate didn't: they were 0.44 eV off against 0.38, though 70% of those measured at 0.2 eV or more had the right sign. The works were compared with those of 62 pairs, mostly from liquid drops on ceramics or glass and then raised by 28% (the median by which the solid metals' calculated surface energies exceed their liquids' measured surface tensions), and were 0.76 J/m² too high on average, most of all on nitrides, SiC and diamond, and their differences were worse than predicting none (1.04 against 0.54 J/m²). The dipole is unchecked. Where two metals' barriers were calculated to differ by 0.65 eV or more, the measured difference was typically a third of that, so a ranking of metals is the calculation's, and may not hold in real contacts. The 25 electron barriers that were calculated at 0.6 eV or less, with 1.5 eV or more for holes, were 0.5 eV too low on average. About a fifth of the library was added after this comparison: most of its magnets, ordered alloys and semimetals, every crystal of over 24 atoms, and those with Pr, Nd or a noble gas. Eleven electron barriers with those metals, seven of them Cr's, were then 0.77 eV off, or 0.43 without Cr on BN, which was 2.2 eV too low. Three more were stopped unfinished.", "properties": {"electron barrier": {"bar": "missed, with an error in a change of substrate of 0.63 eV, against a bar of 0.40 and 1.31 for predicting no change", "least_change_taken_as_resolved": "0.65 eV"}, "hole barrier": {"bar": "missed, with an error in a change of substrate of 0.80 eV, against a bar of 0.40 and 1.71 for predicting no change", "least_change_taken_as_resolved": "0.8 eV"}}, "failed": {"a barrier's change between two metals on one substrate": "an error of 0.44 eV, against a bar of 0.40 and 0.38 for predicting no change", "work of separation": "an error in a change of 1.04 J/m², against a bar of 0.45 and 0.54 for predicting no change"}}, "known_limit": "Against measurements of liquid metals on crystals with a gap, this method's works of separation did worse than predicting no change. They are those of ideal, clean faces, and can be many times the measured ones, above all on diamond, SiC and nitrides.", "warnings": ["Nothing tests how far the two crystals would react in time, or whether this interface could be grown. Other faces, endings or oxygen contents can give very different values."], "caution": "Some of these results are doubtful; see the notes after them.", "substrate": {"formula": "PbTi3O7", "space_group": "P2_1/m", "lattice_lengths_A": [6.585, 3.808, 10.722], "face": "(001)", "cells_in_the_ending": 1, "outer_planes_before_relaxing": "O, TiO at 0.8 Å, O at 1.0 Å, Ti at 1.6 Å", "on_the_relaxed_bare_face": "each element's outermost atom lies at a depth of 0.0 Å for O, 0.7 Å for Ti and 5.8 Å for Pb", "hse06_gap_eV": 3.29, "r2scan_rvv10_gap_without_spin_orbit_coupling_eV": 2.32, "spin_orbit_coupling_included": true, "bare_ionisation_energy_eV": 7.19, "bare_electron_affinity_eV": 3.9}, "film": {"formula": "W", "space_group": "Im-3m", "lattice_lengths_A": [3.159, 3.159, 3.159], "face": "(111)", "cells_in_the_ending": 1, "outer_planes_before_relaxing": "W, W at 0.9 Å, W at 1.8 Å, W at 2.7 Å", "note": "The lattice lengths are the unstrained crystal's, and the bare levels the strained film's.", "bare_work_function_eV": 4.29}, "fit": "3 cells of W(111) on 2 of PbTi₃O₇(001), with [11-2] along [1-10], in 50.1 Å² and 127 atoms; the film is strained by −1.6% and −1.7% in the plane and +1.6% along its normal", "values": {"electron_barrier_eV": 0.54, "hole_barrier_eV": 2.75, "work_of_separation_J_per_m2": 2.39, "shortest_distance_across_A": 1.99, "interface_dipole_eV": -0.15}, "standard_errors": {"electron_barrier_eV": 0.2, "hole_barrier_eV": 0.2, "interface_dipole_eV": 0.2}, "definitions": {"electron_barrier_eV": "The substrate's conduction edge less the Fermi level.", "hole_barrier_eV": "The Fermi level less the substrate's valence edge.", "work_of_separation_J_per_m2": "The energy to part the interface into two relaxed slabs, with the film still strained.", "shortest_distance_across_A": "The shortest distance between an atom of the substrate and one of the film.", "interface_dipole_eV": "How far joining raises the film's levels against the substrate's, from where a common vacuum level puts them.", "standard_errors": "Rough allowances for tied endings, a field in a slab, charge in r²SCAN's bands or a semimetal's gap on the k-mesh. They aren't statistical, and leave out the method's own error."}, "search": ["the learned potential PET-MAD, with D3's dispersion, relaxed 32 placings of 2 pairs of endings, and has a work of separation of 2.50 J/m² for this one", "PbTi₃O₇ ends, before relaxing and in one cell of its face, in O, TiO at 0.8 Å, O at 1.0 Å, Ti at 1.6 Å"], "other_endings": ["in the same DFT with PbTi₃O₇ ending in PbO, TiO at 0.9 Å, O at 1.3 Å, O₂ at 2.5 Å, which ranks 0.17 J/m² behind: electron barrier 0.95 eV, hole barrier 2.34 eV, dipole +0.54 eV and work of separation 2.22 J/m², with a bare ionisation energy of 6.09 eV for PbTi₃O₇ and W–O nearest across (its joined cell's furthest atom, of O, moved 1.95 Å; less sure, for a rearranged joined cell and the start of a reaction or of mixing)"], "bonding": "shortest distance across 1.99 Å (W–O, the film's atom first); contacts within 1.17 times their covalent radii and 0.7 Å of both atoms' shortest: W–O 14.0 per nm² at 1.99–2.35 Å, W–Ti 4.0 per nm² at 2.63–2.84 Å", "structure": {"cell_A": [[3.808, 6.585, 0.0], [-3.808, 6.585, 0.0], [0.0, 0.0, 46.08]], "symbols": "O Pb Ti O O O O Ti Pb O O Ti O O Ti O O Ti O O Ti O O Pb Ti O O O O Ti Pb O O Ti O O Ti O O Ti O O Ti O O Pb Ti O O O O Ti Pb O O Ti O O Ti O O Ti O O Ti O O Pb Ti O O O O Ti Pb O O Ti O O Ti O O Ti O O Ti O W W W W W W W W W W W W W W W W W W W W W W W W W W W W W W W W W W W W W W W", "substrate_atoms": 88, "positions_from_the_learned_potential_A": [[-0.95, 7.76, 6.9], [0.95, 2.67, 7.15], [2.85, 6.39, 8.11], [0.95, 6.57, 8.4], [-0.95, 11.15, 8.06], [0.95, 2.52, 9.46], [-0.96, 7.14, 9.92], [-2.86, 7.36, 10.19], [-0.95, 10.41, 10.31], [0.95, 5.47, 10.91], [-2.86, 7.72, 12.08], [0.95, 5.73, 12.71], [0.95, 3.81, 12.99], [2.86, 5.81, 13.11], [0.95, 2.18, 13.67], [-0.95, 8.5, 14.14], [-2.86, 6.68, 14.58], [2.86, 6.42, 15.04], [0.95, 2.79, 15.61], [-0.95, 11.37, 15.72], [-0.95, 9.45, 16.01], [-0.95, 7.48, 16.64], [-0.95, 9.74, 17.81], [0.95, 4.88, 18.06], [-0.95, 7.86, 18.59], [-2.86, 8.07, 18.88], [2.86, 6.07, 19.08], [0.95, 4.05, 20.25], [-0.95, 8.64, 20.45], [0.95, 2.26, 20.74], [2.86, 5.24, 21.27], [-2.86, 6.97, 21.52], [0.98, 2.64, 22.71], [-2.86, 7.22, 23.3], [1.01, 5.31, 23.66], [-0.97, 7.25, 23.8], [0.96, 3.65, 24.26], [-0.98, 9.99, 24.85], [0.92, 1.7, 25.2], [-0.94, 8.04, 25.61], [1.0, 4.5, 26.52], [3.26, 6.54, 27.0], [-0.79, 11.03, 26.88], [-0.45, 9.05, 27.26], [2.85, 7.76, 6.9], [0.95, 9.25, 7.15], [-0.96, 6.39, 8.11], [-2.86, 6.57, 8.4], [-0.95, 4.56, 8.06], [0.95, 9.1, 9.46], [2.85, 7.14, 9.92], [0.95, 7.36, 10.19], [-0.95, 3.82, 10.31], [-2.86, 5.47, 10.91], [0.95, 7.72, 12.08], [-2.86, 5.73, 12.71], [0.95, 10.39, 12.99], [-0.95, 5.81, 13.11], [0.95, 8.76, 13.67], [-0.95, 1.92, 14.14], [0.95, 6.68, 14.58], [-0.95, 6.42, 15.04], [0.95, 9.37, 15.61], [-0.95, 4.78, 15.72], [-0.95, 2.87, 16.01], [2.86, 7.48, 16.64], [-0.95, 3.15, 17.81], [0.95, 11.46, 18.06], [2.86, 7.86, 18.59], [0.95, 8.07, 18.88], [-0.95, 6.07, 19.08], [0.95, 10.63, 20.25], [-0.95, 2.05, 20.45], [0.95, 8.84, 20.74], [-0.95, 5.24, 21.27], [0.95, 6.97, 21.52], [0.93, 9.17, 22.72], [0.96, 7.19, 23.32], [-2.89, 5.29, 23.47], [2.88, 7.26, 23.79], [0.97, 10.3, 24.23], [-0.93, 3.57, 24.68], [0.96, 8.03, 25.19], [2.89, 7.89, 25.68], [0.92, 11.06, 26.02], [-1.38, 6.54, 26.63], [-1.09, 4.57, 26.58], [-1.26, 2.58, 26.94], [1.15, 8.92, 39.18], [-0.12, 6.72, 38.43], [2.42, 6.72, 37.61], [-2.66, 6.73, 36.65], [-0.12, 6.73, 35.72], [2.42, 6.73, 34.79], [1.15, 8.92, 33.86], [-0.12, 6.74, 32.94], [2.42, 6.73, 32.01], [1.14, 8.92, 31.08], [-0.1, 6.77, 30.16], [2.41, 6.69, 29.16], [1.26, 8.98, 28.45], [1.15, 4.53, 39.18], [-0.12, 2.33, 38.43], [-1.39, 8.92, 37.61], [1.15, 8.92, 36.65], [-0.12, 2.34, 35.72], [-1.39, 8.92, 34.79], [1.15, 4.53, 33.86], [-0.12, 2.33, 32.94], [-1.39, 8.92, 32.01], [1.15, 4.53, 31.14], [-0.09, 2.3, 30.17], [-1.42, 8.92, 29.18], [0.96, 4.54, 28.52], [-2.66, 6.72, 39.18], [-0.12, 11.11, 38.43], [-1.39, 4.53, 37.61], [1.15, 4.53, 36.65], [-0.12, 11.12, 35.72], [-1.39, 4.53, 34.79], [-2.66, 6.73, 33.86], [-0.12, 11.12, 32.94], [-1.4, 4.54, 32.06], [-2.67, 6.73, 31.06], [-0.15, 11.12, 30.14], [-1.43, 4.57, 29.38], [-2.57, 6.67, 28.32]], "relaxed_positions_A": [[-0.95, 7.76, 6.9], [0.95, 2.67, 7.15], [2.85, 6.39, 8.11], [0.95, 6.57, 8.4], [-0.95, 11.15, 8.06], [0.95, 2.52, 9.46], [-0.96, 7.14, 9.92], [-2.86, 7.36, 10.19], [-0.95, 10.41, 10.31], [0.95, 5.47, 10.91], [-2.86, 7.72, 12.08], [0.95, 5.73, 12.71], [0.95, 3.81, 12.99], [2.86, 5.81, 13.11], [0.95, 2.18, 13.67], [-0.95, 8.5, 14.14], [-2.86, 6.68, 14.58], [2.86, 6.42, 15.04], [0.95, 2.79, 15.61], [-0.95, 11.37, 15.72], [-0.95, 9.45, 16.01], [-0.95, 7.48, 16.64], [-0.95, 9.74, 17.81], [0.95, 4.88, 18.06], [-0.95, 7.86, 18.59], [-2.86, 8.07, 18.88], [2.86, 6.07, 19.08], [0.95, 4.05, 20.25], [-0.95, 8.64, 20.45], [0.95, 2.26, 20.74], [2.86, 5.24, 21.27], [-2.86, 6.97, 21.52], [0.98, 2.65, 22.7], [-2.87, 7.24, 23.31], [1.01, 5.33, 23.66], [-0.97, 7.26, 23.79], [0.96, 3.67, 24.27], [-0.97, 10.01, 24.83], [0.93, 1.72, 25.22], [-0.96, 8.02, 25.63], [1.0, 4.49, 26.47], [3.23, 6.53, 26.98], [-0.81, 11.0, 26.78], [-0.52, 9.07, 27.23], [2.85, 7.76, 6.9], [0.95, 9.25, 7.15], [-0.96, 6.39, 8.11], [-2.86, 6.57, 8.4], [-0.95, 4.56, 8.06], [0.95, 9.1, 9.46], [2.85, 7.14, 9.92], [0.95, 7.36, 10.19], [-0.95, 3.82, 10.31], [-2.86, 5.47, 10.91], [0.95, 7.72, 12.08], [-2.86, 5.73, 12.71], [0.95, 10.39, 12.99], [-0.95, 5.81, 13.11], [0.95, 8.76, 13.67], [-0.95, 1.92, 14.14], [0.95, 6.68, 14.58], [-0.95, 6.42, 15.04], [0.95, 9.37, 15.61], [-0.95, 4.78, 15.72], [-0.95, 2.87, 16.01], [2.86, 7.48, 16.64], [-0.95, 3.15, 17.81], [0.95, 11.46, 18.06], [2.86, 7.86, 18.59], [0.95, 8.07, 18.88], [-0.95, 6.07, 19.08], [0.95, 10.63, 20.25], [-0.95, 2.05, 20.45], [0.95, 8.84, 20.74], [-0.95, 5.24, 21.27], [0.95, 6.97, 21.52], [0.92, 9.18, 22.69], [0.95, 7.22, 23.33], [-2.89, 5.32, 23.46], [2.88, 7.27, 23.8], [0.98, 10.32, 24.23], [-0.93, 3.56, 24.66], [0.95, 8.06, 25.19], [2.88, 7.92, 25.71], [0.91, 11.07, 26.0], [-1.38, 6.53, 26.63], [-1.06, 4.57, 26.56], [-1.3, 2.6, 26.94], [1.17, 8.94, 39.21], [-0.1, 6.74, 38.46], [2.44, 6.75, 37.64], [-2.64, 6.75, 36.68], [-0.1, 6.75, 35.75], [2.44, 6.75, 34.82], [1.17, 8.94, 33.89], [-0.1, 6.76, 32.95], [2.44, 6.75, 32.03], [1.16, 8.93, 31.1], [-0.09, 6.77, 30.16], [2.44, 6.72, 29.18], [1.22, 9.01, 28.49], [1.17, 4.55, 39.21], [-0.1, 2.35, 38.46], [-1.37, 8.94, 37.64], [1.17, 8.94, 36.68], [-0.1, 2.36, 35.75], [-1.37, 8.94, 34.82], [1.17, 4.55, 33.89], [-0.1, 2.35, 32.95], [-1.37, 8.94, 32.04], [1.17, 4.55, 31.14], [-0.08, 2.35, 30.17], [-1.39, 8.95, 29.2], [0.97, 4.55, 28.46], [-2.63, 6.75, 39.21], [-0.1, 11.13, 38.46], [-1.37, 4.55, 37.64], [1.17, 4.55, 36.68], [-0.1, 11.14, 35.75], [-1.37, 4.55, 34.82], [-2.64, 6.75, 33.89], [-0.1, 11.14, 32.95], [-1.38, 4.56, 32.06], [-2.65, 6.76, 31.07], [-0.13, 11.14, 30.15], [-1.42, 4.58, 29.37], [-2.6, 6.68, 28.37]], "largest_force_eV_per_A": 0.056}, "notes_on_the_results": {"warnings": ["The Fermi level has reached r²SCAN's own conduction band, whose carriers hold it back, so the barriers are less sure. The edges are read just behind the relaxed atoms."]}, "run_times": ["structure search with the learned potential PET-MAD and D3 (127 atoms): 311 s on 16 vCPUs (AMD EPYC).", "r²SCAN+rVV10 potentials and edges of a bulk crystal in our DFT code (22 atoms): 18 s on 16 vCPUs (AMD EPYC).", "HSE06 band edges of a bulk crystal in our DFT code (22 atoms): 10 s on 60 vCPUs (AMD EPYC).", "r²SCAN+rVV10 relaxation of a slab in our DFT code, 5 runs (39 to 127 atoms): 74 to 1,007 s each on 16 vCPUs (AMD EPYC).", "r²SCAN+rVV10 single point of a slab in our DFT code, 2 runs (127 atoms): 173 s each on 60 vCPUs (AMD EPYC).", "r²SCAN+rVV10 single point of a slab in our DFT code, 3 runs (39 to 88 atoms): 46 to 152 s each on 16 vCPUs (AMD EPYC)."]}